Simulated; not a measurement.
{"formula": "La5AuGe3", "space_group": "P-62m", "property": "orbital make-up of the electronic states", "method": {"name": "r²SCAN, with Löwdin's projections of the states", "program": "our DFT code", "known_error": "In our tests on 61 crystals, our DFT code and VASP agreed within 0.05 eV on a centre and 1 point on a share nine times in ten, but another choice of orbitals often changes a share by 10 to 60% of itself, and typically moves a centre by 0.1 eV, or by 0.3 for an early metal's d and 0.7 for a metal's p."}, "notes": ["Our DFT code projects the states on free atoms' orbitals, made orthogonal by Löwdin's method, and our own script averages over energy, so counts and shares are approximate.", "A shell's centre is the mean energy of the middle 80% of its filled states, over all its element's atoms, and its marks are the means around their 10% and 90% points. Its count includes its share of the bonds, so a formally empty shell has one too.", "Energies are from the Fermi level, and states are counted down to −12 eV, or −17 for La 5d, Ge 4s and Ge 4p. A shell may have gaps between its marks, so its centre is a mean and needn't be a level. Weight in a distant band can pull a mark far out, and the centre too.", "Densities of states are of both spins, and are converged to about 5%, except beside narrow peaks and in dips. Those at the Fermi level are averaged over about 0.1 eV, so beside a steep edge they take in its tail.", "The rest of the states lies in shells that aren't named, such as most elements' outer s, or in no orbital, as between the atoms. Most metals' empty p shells aren't projected on, so their neighbours' counts and shares take in part of that weight.", "The d shell of La is wide enough to take in part of the neighbours' states, so its weight in the filled states and at the Fermi level can be too high.", "The f shell of La is empty in the free atom, so its count is mixed in from other states, and its weight in the filled states and at the Fermi level depends much on the projection.", "These states are calculated without spin–orbit coupling, which would split Au 5d.", "The remaining notes are on the crystal's structure and ground state.", "r²SCAN can give a metal moments that are too large, or that the real one lacks, and can choose the wrong order."], "values": {"filled_shells": {"La 5d": {"electrons_per_atom": 2.1, "centre_eV": -1.94, "lower_mark_eV": -6.4, "upper_mark_eV": -0.4}, "La 4f": {"electrons_per_atom": 0.2, "centre_eV": -1.44, "lower_mark_eV": -4.7, "upper_mark_eV": -0.4}, "Au 5d": {"electrons_per_atom": 9.6, "centre_eV": -5.1, "lower_mark_eV": -5.6, "upper_mark_eV": -4.5}, "Ge 4s": {"electrons_per_atom": 1.4, "centre_eV": -7.81, "lower_mark_eV": -8.1, "upper_mark_eV": -6.9}, "Ge 4p": {"electrons_per_atom": 3.0, "centre_eV": -1.58, "lower_mark_eV": -2.6, "upper_mark_eV": -0.7}}, "states_at_the_fermi_level_per_eV_per_atom": 0.49, "mean_states_per_eV_per_atom_in_ranges_from_the_fermi_level": {"−1.5 to 0 eV": 0.78, "−0.3 to 0 eV": 0.36, "0 to 0.3 eV": 0.93, "0 to 1.5 eV": 1.0}, "shares_at_the_fermi_level_percent": {"La 5d": 74, "Ge 4p": 10, "La 4f": 7, "Ge 4s": 1, "Au 5d": 1, "the rest": 7}, "states_at_the_fermi_level_per_eV_per_atom_of_its_element": {"La 5d": 0.65, "La 4f": 0.058, "Au 5d": 0.031, "Ge 4s": 0.011, "Ge 4p": 0.15}}, "structure": {"cell": {"a": 9.293, "c": 6.85}, "sites": [["La", "3f", 0.2648, 0, 0], ["La", "3g", 0.7103, 0, 0.5], ["La", "4h", "1/3", "2/3", 0.2314], ["Au", "2e", 0, 0, 0.2804], ["Ge", "3f", 0.6144, 0, 0], ["Ge", "3g", 0.3733, 0, 0.5]], "relaxed_in": "r²SCAN", "starting_structure": "a guess, made by putting other elements into a known structure and scaling its cell"}, "ground_state": {"method": "r²SCAN", "program": "our DFT code", "energy_above_hull_meV_per_atom": 119, "magnetic_order": "ferromagnetic"}, "notes_on_the_results": {"notes": ["Within 1.5 eV of the Fermi level the density of states, per eV and atom and averaged over about 0.1 eV, is highest (1.57) at the upper end of that range. Within 1.5 eV of the Fermi level it is lowest (0.34) at −0.15 eV.", "The remaining notes are on the crystal's structure and ground state.", "The crystal's relaxation began in space group P6_3/mcm with 18 atoms in the primitive cell, and didn't keep that symmetry."]}, "run_times": {"this_property": ["Our DFT code, r²SCAN single point with density of states (36 atoms, 75 k-points, 320-point k-mesh for the density of states, spin-polarised): 19 min on 16 vCPUs (Intel Xeon)."]}}